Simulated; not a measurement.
{"subject": "Diffusion of Cl along the coincidence interface of Rh(111) with N-terminated TiN(111)", "series": ["Solutes and the host's own atoms diffusing along the coincidence interface of Rh(111) with N-terminated TiN(111), in which the moving element changes", "Diffusion of Cl along interfaces of Rh (fcc), in which the liner or cap changes"], "method": "Plane-wave PAW r²SCAN, at a cutoff of 510 eV, with no spin–orbit coupling, zero-point energy, tunnelling or entropy. The periodic cell has 187 sites and one defect, 10.7 Å from its images. Its size is fixed, as are the atoms at its second interface, 12.7 Å away through the Rh and 9.0 Å on the other side. The perfect crystal's cell has 108 sites, and meshes that are about as dense. A learned potential proposed the defect's forms and the hops between them, some of several atoms at once, from 4.5 Å into the Rh, where heights are negative, to 1.0 Å beyond the interface. The guest wasn't tried on the sites of the TiN or inside that, where it may lie lower. An optimiser of ours then relaxed on r²SCAN's forces the forms that might be lowest, and the forms and saddles of the lowest routes, aiming at 0.03 eV/Å, on 4 k-points and with a Gaussian smearing of 0.25 eV. Those runs had no spin. It passed by those of the host's hops that the potential, corrected by the case's DFT results, put about 0.3 eV or more under their route's top. For some lesser hop it found only a path that stays under the route's top, and no saddle. Hops in which atoms pass from site to site in a ring round the cell were left out. Each relaxed hop was traced from end to end, in steps that move no atom by more than about 1 Å, so a short one may have no points but its ends and its top. No frequencies were calculated. Each energy is a single point on 25 k-points, with a search for lower electronic states, extrapolated from a smearing of 0.15 eV. There the program solves a few k-points and interpolates to the rest, and the search's trials take a coarser mesh. The other methods are such single points on r²SCAN's deciding structures, on 25 k-points, scaled to their own volume of Rh: PBEsol (480 eV, lengths × 0.9943) and RPBE (480 eV, lengths × 1.0142). Lengths, charges and moments are r²SCAN's. A route is a chain of hops that carries Cl on without end, at least partly along the named direction, and its migration barrier is its highest point over that defect's lowest form. A guest and its vacancy or extra atom travel together, within about half the cell's width, so routes on which they part are left out. Each activation energy counts from the lowest state in its own cell, so where the interface binds the mover it can have a higher one than the crystal and still carry more. An activation energy adds the cost of forming that defect from the lowest state of Cl in the same cell, with the host's atoms taken from or given to the perfect crystal.", "known_errors": "In random cases without a gap, a second search, twice as hard and on another potential, changed the easiest direction's value by 0.03 eV on average (2% of the mean value), and by over 0.1 eV in 4 of 32, and the other direction's by 0.02 eV on average (1% of the mean value), and by over 0.1 eV in 3 of 32. In tests, mostly of metals' grain boundaries, a new search in a cell of about twice the area changed the easiest direction's value by 0.15 eV on average (8% of the mean value), and by over 0.1 eV in 7 of 12, and the other direction's by 0.13 eV on average (6% of the mean value), and by over 0.1 eV in 3 of 11. One ordered boundary or interface at 0 K isn't a real one, which is more disordered and has many routes.", "lab_check": "This sort missed its lab check, of activation energies along wires' interfaces. Differences between liners or caps were off by 0.39 eV, or 128% of their measured size. Real liners and caps are often amorphous, and ours are crystals.", "clean_interface": {"method": "r²SCAN", "surface_cells_of_wire_and_partner": [16, 13], "angle_between_their_shortest_lattice_vectors_deg": 13.9, "wire_strain_percent": 0, "partner_principal_strains_percent": [-0.4, -0.4], "wire_thickness_A": 12.7, "partner_thickness_A": 8.9, "wire_atoms_in_a_full_layer": 16, "wire_atoms_added_at_the_interface": 0, "wires_outer_layers": [{"atoms": 16, "spacing_from_the_partners_first_layer_A": 1.83}], "pairs_across_the_interface": {"Rh-N": {"shortest_A": 1.98, "within_2.56_A": {"pairs_per_nm2": 19.0, "mean_A": 2.12}}, "Rh-Ti": {"shortest_A": 2.86, "within_3.62_A": {"pairs_per_nm2": 33.0, "mean_A": 3.22}}}, "work_of_separation_J_m2": 2.13, "work_of_parting_one_layer_within_the_wire_J_m2": 4.41, "found_by": "learned potentials' searches over translations and the number of the wire's atoms, with the lowest forms relaxed in r²SCAN. The orientation and termination were chosen, and the interface was kept sharp."}, "in_the_perfect_crystal": [{"defect": "Cl on a site", "searched": {"PET-MAD": {"starts": 5, "forms": 1}, "r²SCAN": {"forms": 1}}, "forms": [{"form": "A", "Cl": {"neighbours_A": {"Rh": [2.41, 2.41, 2.41, 2.41]}, "next_atom_beyond_those_A": 2.79, "Voronoi_volume_A3": 14.2, "from_the_nearest_Rh_site_A": 0.52, "Bader_charge_e": -0.4}, "over_the_lowest_form_eV": {"r²SCAN": 0.0}}], "lowest_form_over_the_lowest_state_of_Cl_here_eV": {"r²SCAN": 0.0, "PBEsol": 0.0, "RPBE": 0.0}}, {"defect": "Cl in place of Rh, with one Rh vacancy", "searched": {"PET-MAD": {"starts": 20, "forms": 5, "paths": 13}, "r²SCAN": {"forms": 2, "paths": 1, "further_tops_looked_at": 1}}, "forms": [{"form": "A", "Cl": {"neighbours_A": {"Rh": [2.36, 2.36, 2.36, 2.37]}, "next_atom_beyond_those_A": 3.04, "Voronoi_volume_A3": 17.0, "from_the_nearest_Rh_site_A": 1.34, "Bader_charge_e": -0.42}, "emptiest_Rh_site_before_it_was_emptied": {"neighbours_A": {"Rh": [2.69, 2.69, 2.69, 2.69, 2.69, 2.69, 2.69, 2.69, 2.69, 2.69, 2.69, 2.69]}, "next_atom_beyond_those_A": 3.8, "Voronoi_volume_A3": 13.7}, "nearest_atom_to_that_site_now_A": 1.35, "Cl_to_that_A": 1.35, "over_the_lowest_form_eV": {"r²SCAN": 0.0}}, {"form": "B", "Cl": {"neighbours_A": {"Rh": [2.41, 2.41, 2.42, 2.42]}, "next_atom_beyond_those_A": 2.76, "Voronoi_volume_A3": 14.3, "from_the_nearest_Rh_site_A": 0.54, "Bader_charge_e": -0.41}, "emptiest_Rh_site_before_it_was_emptied": {"neighbours_A": {"Rh": [2.69, 2.69, 2.69, 2.69, 2.69, 2.69, 2.69, 2.69, 2.69, 2.69, 2.69, 2.69]}, "next_atom_beyond_those_A": 3.8, "Voronoi_volume_A3": 13.7}, "nearest_atom_to_that_site_now_A": 2.59, "Cl_to_that_A": 4.21, "over_the_lowest_form_eV": {"r²SCAN": 1.24}}], "lowest_form_over_the_lowest_state_of_Cl_here_eV": {"r²SCAN": 0.44, "PBEsol": 0.79, "RPBE": 0.46}, "main_hops": [{"hop": 1, "between_forms": ["A", "B"], "atoms_that_move_A": [["Rh", 2.57], ["Cl", 1.02]], "Cl_at_the_top": {"neighbours_A": {"Rh": [2.35, 2.37, 2.38, 2.38, 2.45]}, "next_atom_beyond_those_A": 2.99, "Voronoi_volume_A3": 15.2, "Bader_charge_e": -0.4}, "top_over_its_two_ends_eV": {"r²SCAN": [2.29, 1.04]}, "top_over_the_lowest_form_eV": {"r²SCAN": 2.29}}], "lowest_route_in_any_direction": {"hops_in_a_repeat": 4, "repeat_A": 2.69, "highest_hop": 1, "migration_barrier_eV": {"r²SCAN": 2.29, "PBEsol": 2.39, "RPBE": 2.13}}}, {"defect": "Cl as an interstitial, or on a site beside an interstitial Rh atom", "searched": {"PET-MAD": {"starts": 44, "forms": 3, "paths": 24}, "r²SCAN": {"forms": 2, "paths": 1}}, "forms": [{"form": "A", "Cl": {"neighbours_A": {"Rh": [2.15, 2.15, 2.15, 2.15, 2.15, 2.15]}, "next_atom_beyond_those_A": 3.34, "Voronoi_volume_A3": 9.9, "from_the_nearest_Rh_site_A": 1.9, "Bader_charge_e": -0.42}, "over_the_lowest_form_eV": {"r²SCAN": 0.0}}, {"form": "B", "Cl": {"neighbours_A": {"Rh": [2.06, 2.06, 2.06, 2.06]}, "next_atom_beyond_those_A": 3.18, "Voronoi_volume_A3": 11.9, "from_the_nearest_Rh_site_A": 1.65, "Bader_charge_e": -0.31}, "over_the_lowest_form_eV": {"r²SCAN": 0.41}}], "lowest_form_over_the_lowest_state_of_Cl_here_eV": {"r²SCAN": 2.51, "PBEsol": 2.51, "RPBE": 2.36}, "main_hops": [{"hop": 1, "between_forms": ["B", "A"], "atoms_that_move_A": [["Cl", 1.65]], "Cl_at_the_top": {"neighbours_A": {"Rh": [2.04, 2.04, 2.04, 2.41, 2.61, 2.61, 2.62]}, "next_atom_beyond_those_A": 3.12, "Voronoi_volume_A3": 11.1, "Bader_charge_e": -0.4}, "top_over_its_two_ends_eV": {"r²SCAN": [0.95, 1.36]}, "top_over_the_lowest_form_eV": {"r²SCAN": 1.36}}], "lowest_route_in_any_direction": {"hops_in_a_repeat": 2, "repeat_A": 2.69, "highest_hop": 1, "migration_barrier_eV": {"r²SCAN": 1.36, "PBEsol": 1.51, "RPBE": 1.23}}}], "at_the_interface": [{"defect": "Cl on a site", "searched": {"PET-MAD": {"starts": 28, "forms": 13}, "r²SCAN": {"forms": 3}}, "forms": [{"form": "A", "Cl": {"height_A": -1.42, "neighbours_A": {"Rh": [2.34, 2.36, 2.42, 2.55, 2.75, 2.78, 2.82, 2.84, 2.98], "N": [2.82, 2.98, 3.02]}, "next_atom_beyond_those_A": 3.45, "Voronoi_volume_A3": 13.7, "from_the_nearest_Rh_site_A": 0.57, "Bader_charge_e": -0.39}, "over_the_lowest_form_eV": {"r²SCAN": 0.0}}], "lowest_form_over_the_lowest_state_of_Cl_here_eV": {"r²SCAN": 0.06, "PBEsol": 0.0, "RPBE": 0.15}}, {"defect": "Cl in place of Rh, with one Rh vacancy", "searched": {"PET-MAD": {"starts": 292, "forms": 228, "paths": 323}, "r²SCAN": {"forms": 13, "paths": 10, "further_tops_looked_at": 10}}, "forms": [{"form": "A", "Cl": {"height_A": -1.31, "neighbours_A": {"Rh": [2.28, 2.38, 2.45, 2.46]}, "next_atom_beyond_those_A": 2.76, "Voronoi_volume_A3": 15.2, "from_the_nearest_Rh_site_A": 0.8, "Bader_charge_e": -0.38}, "emptiest_Rh_site_before_it_was_emptied": {"height_A": -0.86, "neighbours_A": {"N": [2.24, 2.27]}, "next_atom_beyond_those_A": 2.58, "Voronoi_volume_A3": 12.8}, "nearest_atom_to_that_site_now_A": 2.11, "Cl_to_that_A": 2.11, "over_the_lowest_form_eV": {"r²SCAN": 0.0}}, {"form": "B", "Cl": {"height_A": -1.31, "neighbours_A": {"Rh": [2.29, 2.41, 2.41, 2.45, 2.81, 2.83], "N": [2.66, 2.86]}, "next_atom_beyond_those_A": 3.09, "Voronoi_volume_A3": 15.3, "from_the_nearest_Rh_site_A": 0.65, "Bader_charge_e": -0.37}, "emptiest_Rh_site_before_it_was_emptied": {"height_A": -0.93, "neighbours_A": {"N": [2.14]}, "next_atom_beyond_those_A": 2.58, "Voronoi_volume_A3": 13.0}, "nearest_atom_to_that_site_now_A": 2.19, "Cl_to_that_A": 2.34, "over_the_lowest_form_eV": {"r²SCAN": 0.05}}, {"form": "C", "Cl": {"height_A": -1.11, "neighbours_A": {"Rh": [2.23, 2.42, 2.5], "N": [2.33]}, "next_atom_beyond_those_A": 2.89, "Voronoi_volume_A3": 16.8, "from_the_nearest_Rh_site_A": 1.14, "Bader_charge_e": -0.35}, "emptiest_Rh_site_before_it_was_emptied": {"height_A": -0.86, "neighbours_A": {"N": [2.24, 2.27]}, "next_atom_beyond_those_A": 2.58, "Voronoi_volume_A3": 12.8}, "nearest_atom_to_that_site_now_A": 1.52, "Cl_to_that_A": 1.52, "over_the_lowest_form_eV": {"r²SCAN": 0.24}}, {"form": "D", "Cl": {"height_A": -1.31, "neighbours_A": {"Rh": [2.3, 2.36, 2.4, 2.44]}, "next_atom_beyond_those_A": 2.75, "Voronoi_volume_A3": 15.0, "from_the_nearest_Rh_site_A": 0.6, "Bader_charge_e": -0.38}, "emptiest_Rh_site_before_it_was_emptied": {"height_A": -0.94, "neighbours_A": {"N": [2.0]}, "next_atom_beyond_those_A": 2.64, "Voronoi_volume_A3": 13.0}, "nearest_atom_to_that_site_now_A": 1.96, "Cl_to_that_A": 2.44, "over_the_lowest_form_eV": {"r²SCAN": 0.66}}, {"form": "E", "Cl": {"height_A": -1.31, "neighbours_A": {"Rh": [2.24, 2.36, 2.45, 2.47]}, "next_atom_beyond_those_A": 2.73, "Voronoi_volume_A3": 15.5, "from_the_nearest_Rh_site_A": 0.82, "Bader_charge_e": -0.4}, "emptiest_Rh_site_before_it_was_emptied": {"height_A": -0.94, "neighbours_A": {"N": [2.0]}, "next_atom_beyond_those_A": 2.64, "Voronoi_volume_A3": 13.0}, "nearest_atom_to_that_site_now_A": 2.0, "Cl_to_that_A": 2.0, "host_atoms_well_off_their_sites": 1, "over_the_lowest_form_eV": {"r²SCAN": 0.98}}], "lowest_form_over_the_lowest_state_of_Cl_here_eV": {"r²SCAN": 0.0, "PBEsol": 0.31, "RPBE": 0.0}, "main_hops": [{"hop": 1, "between_forms": ["one that isn't listed", "one that isn't listed"], "atoms_that_move_A": [["Rh", 2.21], ["Cl", 0.82]], "Cl_at_the_top": {"height_A": -1.33, "neighbours_A": {"Rh": [2.37, 2.41, 2.42, 2.44, 2.64, 2.86, 2.91], "N": [2.64, 2.93]}, "next_atom_beyond_those_A": 3.24, "Voronoi_volume_A3": 14.4, "Bader_charge_e": -0.41}, "top_over_the_lowest_form_eV": {"r²SCAN": 1.73}}, {"hop": 2, "between_forms": ["C", "D"], "atoms_that_move_A": [["Rh", 2.77], ["Cl", 1.24]], "Cl_at_the_top": {"height_A": -1.3, "neighbours_A": {"Rh": [2.33, 2.33, 2.42, 2.46]}, "next_atom_beyond_those_A": 2.73, "Voronoi_volume_A3": 14.1, "Bader_charge_e": -0.39, "moment_muB": 0.01}, "top_over_its_two_ends_eV": {"r²SCAN": [1.51, 1.1]}, "top_over_the_lowest_form_eV": {"r²SCAN": 1.76}}, {"hop": 3, "between_forms": ["B", "E"], "atoms_that_move_A": [["Rh", 2.48]], "Rh_at_the_top": {"height_A": -0.93, "neighbours_A": {"N": [1.98]}, "next_atom_beyond_those_A": 2.41, "Voronoi_volume_A3": 16.0, "Bader_charge_e": 0.34}, "top_over_its_two_ends_eV": {"r²SCAN": [1.76, 0.83]}, "top_over_the_lowest_form_eV": {"r²SCAN": 1.81}}], "lowest_route_along_[-101]": {"hops_in_a_repeat": 20, "repeat_A": {"[-101]": 5.37, "[1-21]": 9.31}, "highest_hop": 3, "migration_barrier_eV": {"r²SCAN": 1.81, "PBEsol": 1.92, "RPBE": 1.67}}, "lowest_route_along_[1-21]": {"hops_in_a_repeat": 20, "repeat_A": {"[-101]": 5.37, "[1-21]": 9.31}, "highest_hop": 3, "migration_barrier_eV": {"r²SCAN": 1.81, "PBEsol": 1.92, "RPBE": 1.67}}}, {"defect": "Cl as an interstitial, or on a site beside an interstitial Rh atom", "not_calculated": "The learned potential put this defect's forms, and any routes that it found, over 1 eV above another's."}], "result": {"in the perfect crystal": {"carried_in_r²SCAN_by": "Cl in place of Rh, with one Rh vacancy", "activation_energy_eV": {"r²SCAN": 2.73, "PBEsol": 3.18, "RPBE": 2.6}}, "along [-101]": {"carried_in_r²SCAN_by": "Cl in place of Rh, with one Rh vacancy", "activation_energy_eV": {"r²SCAN": 1.81, "PBEsol": 2.23, "RPBE": 1.67}}, "along [1-21]": {"carried_in_r²SCAN_by": "Cl in place of Rh, with one Rh vacancy", "activation_energy_eV": {"r²SCAN": 1.81, "PBEsol": 2.23, "RPBE": 1.67}}, "segregation_energy_eV_negative_if_bound": {"r²SCAN": -1.53, "PBEsol": -1.34, "RPBE": -1.57}, "easiest_top_over_the_lowest_state_in_the_perfect_crystal_eV": {"r²SCAN": 0.29, "PBEsol": 0.9, "RPBE": 0.1}, "easiest_direction_less_the_perfect_crystal_eV": {"r²SCAN": -0.92, "PBEsol": -0.94, "RPBE": -0.93}, "agreement": "The methods agree on the sign. In r²SCAN, PBEsol and RPBE the activation energy is lower along the interface. They span 0.02 eV, or 2% of the largest.", "with_the_segregation_energy_counted": {"about": "That difference plus the segregation energy is the change in the activation energy of the flux of Cl, while it's dilute and in equilibrium with the perfect crystal. A strongly bound one soon fills its sites, and then gains less.", "easiest_direction_less_the_perfect_crystal_eV": {"r²SCAN": -2.44, "PBEsol": -2.28, "RPBE": -2.5}, "agreement": "The methods agree on the sign. In r²SCAN, PBEsol and RPBE that flux has a lower activation energy along the interface. They span 0.22 eV, or 9% of the largest."}, "log10_rates": {"about": "The common logarithm of (kT/h) exp(−E/kT), per second, with that activation energy as E. The prefactor is assumed, and entropies and correlation are left out, so it may be off by a few powers of ten.", "at_100_C": {"easiest direction": {"r²SCAN": -11.6, "PBEsol": -17.2, "RPBE": -9.7, "spread": 7.5}, "perfect crystal": {"r²SCAN": -24.0, "PBEsol": -30.1, "RPBE": -22.2, "spread": 7.9}}, "at_400_C": {"easiest direction": {"r²SCAN": -0.4, "PBEsol": -3.5, "RPBE": 0.6, "spread": 4.1}, "perfect crystal": {"r²SCAN": -7.3, "PBEsol": -10.7, "RPBE": -6.3, "spread": 4.4}}}}, "structures": {"of": "Cl in place of Rh, with one Rh vacancy, at the interface, relaxed in r²SCAN", "cell_A": [[10.7495, 0.0, 0.0], [-5.3747, 9.3093, 0.0], [-5.3747, 3.1031, 21.6533]], "interface_at_z_A": 10.83, "symbols": "Ti Ti Ti Ti Ti Ti Ti Ti Ti Ti Ti Ti Ti N N N N N N N N N N N N N Rh Rh Rh Rh Rh Rh Rh Rh Rh Rh Rh Rh Rh Rh Rh Rh N N N N N N N N N N N N N Ti Ti Ti Ti Ti Ti Ti Ti Ti Ti Ti Ti Ti N N N N N N N N N N N N N Ti Ti Ti Ti Ti Ti Ti Ti Ti Ti Ti Ti Ti N N N N N N N N N N N N N Rh Rh Rh Rh Rh Rh Rh Rh Rh Rh Rh Rh Rh Rh Rh Rh Rh Rh Rh Rh Rh Rh Rh Rh Rh Rh Rh Rh Rh Rh Rh Rh Rh Rh Rh Rh Rh Rh Rh Rh Rh Rh Rh Rh Rh Rh Rh Rh Rh Rh Rh Rh Rh Rh Rh Rh Rh Rh Rh Rh Rh Rh Rh Rh Rh Rh Rh Rh Rh Rh Rh Rh Rh Rh Rh Rh Rh Rh Cl", "lowest_form_A": [[-1.63, 6.72, 17.83], [-3.73, 8.83, 17.93], [-4.52, 5.94, 17.79], [-5.84, 10.97, 17.79], [-6.61, 8.07, 17.83], [3.3, 5.22, 17.79], [-2.48, 3.81, 17.78], [-8.7, 10.27, 17.78], [1.26, 7.42, 17.79], [0.38, 4.55, 17.79], [5.37, 3.11, 17.78], [-0.82, 9.6, 17.79], [-2.95, 11.71, 17.83], [-3.28, 7.12, 18.84], [-5.44, 9.3, 18.84], [-6.2, 6.38, 18.72], [-7.46, 11.47, 18.85], [2.49, 8.59, 18.72], [1.65, 5.73, 18.67], [-4.15, 4.29, 18.85], [0.42, 10.74, 18.85], [-0.37, 7.92, 18.72], [-1.25, 5.03, 18.72], [3.7, 3.57, 18.72], [-2.47, 10.08, 18.84], [0.76, 2.89, 18.72], [-5.03, 3.46, 20.6], [-6.44, 5.83, 20.63], [-7.84, 8.12, 20.63], [-9.17, 10.39, 20.6], [-2.36, 3.34, 20.6], [-3.79, 5.76, 20.55], [-5.13, 8.16, 20.62], [-6.36, 10.42, 20.55], [0.4, 3.37, 20.63], [-1.06, 5.63, 20.63], [-2.45, 7.96, 20.62], [-3.61, 10.38, 20.62], [3.08, 3.44, 20.63], [1.65, 5.73, 20.65], [0.23, 7.99, 20.63], [-1.03, 10.32, 20.55], [-2.09, 2.19, 11.75], [-4.19, 4.34, 11.68], [0.32, 10.74, 11.71], [4.53, 6.42, 11.81], [3.64, 3.56, 11.81], [-2.54, 10.01, 11.71], [2.49, 8.57, 11.8], [1.63, 5.73, 11.85], [0.77, 2.86, 11.79], [-5.4, 9.29, 11.71], [-0.43, 7.89, 11.8], [-1.28, 5.08, 11.81], [-3.32, 7.17, 11.68], [-0.89, 3.38, 12.67], [-2.96, 5.52, 12.74], [6.97, 2.63, 12.62], [-4.99, 7.65, 12.72], [4.9, 4.74, 12.71], [4.07, 1.87, 12.73], [-7.03, 9.82, 12.66], [2.89, 6.93, 12.72], [2.0, 4.04, 12.73], [-4.18, 10.49, 12.72], [0.82, 9.09, 12.68], [-0.02, 6.24, 12.73], [-2.11, 8.35, 12.74], [-2.51, 3.83, 14.04], [-4.56, 5.98, 14.07], [5.35, 3.11, 14.04], [-6.62, 8.12, 14.07], [3.28, 5.25, 14.09], [2.44, 2.38, 14.08], [2.04, 10.28, 14.03], [1.22, 7.41, 14.09], [0.38, 4.54, 14.09], [-5.82, 10.97, 14.06], [-0.86, 9.55, 14.06], [-1.68, 6.7, 14.08], [-3.75, 8.83, 14.07], [-1.28, 5.03, 15.26], [-3.32, 7.18, 15.3], [-4.16, 4.29, 15.25], [-5.39, 9.3, 15.28], [-6.2, 6.43, 15.26], [3.7, 3.56, 15.26], [-7.48, 11.48, 15.23], [2.48, 8.62, 15.25], [1.64, 5.74, 15.26], [0.78, 2.86, 15.26], [0.4, 10.75, 15.24], [-0.43, 7.91, 15.26], [-2.52, 10.03, 15.3], [-2.91, 5.48, 16.47], [-4.97, 7.65, 16.5], [4.95, 4.77, 16.46], [-7.05, 9.8, 16.46], [2.88, 6.93, 16.43], [2.04, 4.06, 16.44], [-3.74, 2.63, 16.46], [0.81, 9.09, 16.45], [-0.02, 6.22, 16.44], [-0.86, 3.34, 16.45], [-1.25, 11.22, 16.47], [-2.09, 8.36, 16.5], [-4.15, 10.5, 16.5], [-3.71, 8.83, 1.16], [0.3, 1.86, 1.13], [-1.05, 4.21, 1.15], [-2.38, 6.53, 1.14], [-1.01, 8.84, 1.14], [2.99, 1.82, 1.14], [1.63, 4.16, 1.13], [0.32, 6.54, 1.13], [1.7, 8.84, 1.15], [5.7, 1.84, 1.16], [4.34, 4.14, 1.16], [3.04, 6.48, 1.13], [4.38, 8.83, 1.13], [8.38, 1.86, 1.15], [7.03, 4.17, 1.16], [5.69, 6.48, 1.14], [-2.36, 8.06, 3.33], [1.67, 1.07, 3.32], [0.34, 3.4, 3.31], [-1.01, 5.73, 3.34], [0.32, 8.05, 3.32], [4.35, 1.07, 3.33], [3.02, 3.39, 3.35], [1.67, 5.72, 3.33], [3.02, 8.04, 3.33], [7.04, 1.07, 3.33], [5.7, 3.41, 3.35], [4.36, 5.73, 3.33], [-5.04, 8.05, 3.32], [-1.01, 1.07, 3.32], [-2.35, 3.41, 3.33], [-3.69, 5.74, 3.34], [-1.01, 7.28, 5.54], [-2.35, 9.61, 5.54], [1.68, 2.62, 5.52], [0.34, 4.94, 5.51], [1.67, 7.27, 5.52], [0.33, 9.61, 5.52], [4.38, 2.62, 5.54], [3.03, 4.94, 5.52], [4.37, 7.27, 5.52], [3.02, 9.6, 5.48], [7.05, 2.63, 5.51], [5.72, 4.95, 5.53], [-3.69, 7.28, 5.54], [-5.04, 9.6, 5.53], [-1.0, 2.62, 5.5], [-2.35, 4.95, 5.55], [0.33, 6.47, 7.71], [-1.03, 8.84, 7.76], [3.06, 1.86, 7.73], [1.71, 4.16, 7.7], [3.03, 6.48, 7.7], [1.64, 8.78, 7.66], [5.69, 1.89, 7.74], [4.4, 4.22, 7.72], [5.73, 6.54, 7.73], [4.37, 8.81, 7.69], [8.48, 1.83, 7.59], [-3.65, 4.18, 7.76], [-2.34, 6.49, 7.74], [-3.7, 8.84, 7.72], [0.38, 1.82, 7.74], [-0.96, 4.13, 7.71], [1.69, 5.72, 9.87], [0.19, 7.96, 9.91], [-0.86, 10.45, 10.0], [3.14, 3.45, 9.89], [4.39, 5.87, 9.9], [2.95, 8.04, 9.88], [5.8, 3.5, 9.93], [-3.64, 5.7, 9.96], [-5.13, 8.3, 9.93], [-2.21, 3.2, 9.89], [-1.01, 5.56, 9.89], [-2.43, 8.0, 9.92], [-3.54, 10.39, 9.92], [0.44, 3.31, 9.87], [2.22, 10.27, 9.51]], "top_of_the_easiest_route_A": [[-1.63, 6.72, 17.83], [-3.73, 8.83, 17.93], [-4.52, 5.94, 17.79], [-5.84, 10.97, 17.79], [-6.61, 8.07, 17.83], [3.3, 5.22, 17.79], [-2.48, 3.81, 17.78], [-8.7, 10.27, 17.78], [1.26, 7.42, 17.79], [0.38, 4.55, 17.79], [5.37, 3.11, 17.78], [-0.82, 9.6, 17.79], [-2.95, 11.71, 17.83], [-3.28, 7.12, 18.84], [-5.44, 9.3, 18.84], [-6.2, 6.38, 18.72], [-7.46, 11.47, 18.85], [2.49, 8.59, 18.72], [1.65, 5.73, 18.67], [-4.15, 4.29, 18.85], [0.42, 10.74, 18.85], [-0.37, 7.92, 18.72], [-1.25, 5.03, 18.72], [3.7, 3.57, 18.72], [-2.47, 10.08, 18.84], [0.76, 2.89, 18.72], [-5.03, 3.46, 20.6], [-6.44, 5.83, 20.63], [-7.84, 8.12, 20.63], [-9.17, 10.39, 20.6], [-2.36, 3.34, 20.6], [-3.79, 5.76, 20.55], [-5.13, 8.16, 20.62], [-6.36, 10.42, 20.55], [0.4, 3.37, 20.63], [-1.06, 5.63, 20.63], [-2.45, 7.96, 20.62], [-3.61, 10.38, 20.62], [3.08, 3.44, 20.63], [1.65, 5.73, 20.65], [0.23, 7.99, 20.63], [-1.03, 10.32, 20.55], [-1.98, 2.17, 11.67], [-4.07, 4.36, 11.73], [0.5, 10.77, 11.77], [4.57, 6.45, 11.79], [3.73, 3.56, 11.77], [-2.52, 10.06, 11.76], [2.55, 8.58, 11.8], [1.68, 5.73, 11.83], [0.85, 2.88, 11.76], [-5.36, 9.31, 11.69], [-0.38, 7.92, 11.82], [-1.21, 5.08, 11.82], [-3.29, 7.23, 11.78], [-0.79, 3.4, 12.7], [-2.88, 5.57, 12.72], [7.09, 2.67, 12.64], [-4.96, 7.67, 12.76], [5.0, 4.76, 12.66], [4.18, 1.89, 12.7], [-6.97, 9.82, 12.75], [2.93, 6.92, 12.73], [2.1, 4.04, 12.7], [-4.12, 10.52, 12.74], [0.9, 9.11, 12.68], [0.04, 6.26, 12.72], [-2.05, 8.41, 12.72], [-2.46, 3.83, 14.05], [-4.52, 5.99, 14.07], [5.4, 3.12, 14.04], [-6.59, 8.13, 14.08], [3.33, 5.25, 14.08], [2.49, 2.4, 14.07], [2.1, 10.28, 14.05], [1.26, 7.41, 14.09], [0.43, 4.55, 14.08], [-5.78, 10.99, 14.07], [-0.82, 9.57, 14.07], [-1.64, 6.72, 14.09], [-3.71, 8.85, 14.09], [-1.25, 5.03, 15.26], [-3.29, 7.19, 15.3], [-4.12, 4.3, 15.24], [-5.36, 9.31, 15.3], [-6.17, 6.44, 15.26], [3.74, 3.57, 15.25], [-7.44, 11.48, 15.25], [2.52, 8.61, 15.26], [1.66, 5.72, 15.26], [0.82, 2.87, 15.26], [0.45, 10.76, 15.24], [-0.4, 7.91, 15.26], [-2.49, 10.04, 15.29], [-2.89, 5.49, 16.47], [-4.95, 7.65, 16.5], [4.98, 4.77, 16.45], [-7.03, 9.8, 16.47], [2.9, 6.93, 16.44], [2.07, 4.06, 16.43], [-3.72, 2.64, 16.47], [0.83, 9.09, 16.46], [0.01, 6.22, 16.44], [-0.83, 3.35, 16.46], [-1.22, 11.23, 16.46], [-2.07, 8.37, 16.5], [-4.13, 10.5, 16.5], [-3.75, 8.82, 1.16], [0.27, 1.85, 1.13], [-1.08, 4.2, 1.15], [-2.42, 6.52, 1.14], [-1.05, 8.83, 1.13], [2.95, 1.82, 1.13], [1.59, 4.15, 1.12], [0.28, 6.53, 1.13], [1.66, 8.82, 1.15], [5.66, 1.84, 1.15], [4.3, 4.13, 1.15], [3.0, 6.47, 1.13], [4.34, 8.82, 1.13], [8.35, 1.84, 1.16], [7.0, 4.16, 1.16], [5.66, 6.48, 1.13], [-2.43, 8.04, 3.33], [1.6, 1.05, 3.32], [0.27, 3.38, 3.32], [-1.08, 5.7, 3.34], [0.26, 8.03, 3.32], [4.29, 1.06, 3.32], [2.94, 3.39, 3.32], [1.61, 5.71, 3.32], [2.95, 8.03, 3.33], [6.98, 1.05, 3.33], [5.64, 3.39, 3.33], [4.3, 5.72, 3.31], [-5.11, 8.04, 3.32], [-1.08, 1.04, 3.33], [-2.42, 3.38, 3.33], [-3.76, 5.72, 3.33], [-1.1, 7.25, 5.52], [-2.44, 9.59, 5.52], [1.59, 2.59, 5.52], [0.25, 4.91, 5.51], [1.58, 7.26, 5.52], [0.24, 9.58, 5.48], [4.28, 2.61, 5.5], [2.93, 4.94, 5.49], [4.28, 7.26, 5.52], [2.94, 9.58, 5.54], [6.97, 2.59, 5.52], [5.63, 4.93, 5.5], [-3.78, 7.26, 5.54], [-5.12, 9.58, 5.54], [-1.09, 2.59, 5.52], [-2.44, 4.92, 5.51], [0.22, 6.44, 7.7], [-1.15, 8.74, 7.66], [2.9, 1.9, 7.72], [1.6, 4.15, 7.71], [2.9, 6.5, 7.7], [1.54, 8.8, 7.7], [5.62, 1.89, 7.62], [4.26, 4.26, 7.64], [5.64, 6.5, 7.75], [4.25, 8.8, 7.73], [8.31, 1.78, 7.72], [-3.78, 4.12, 7.71], [-2.46, 6.41, 7.72], [-3.79, 8.8, 7.74], [0.27, 1.79, 7.75], [-1.08, 4.1, 7.71], [1.57, 5.68, 9.85], [0.11, 7.9, 9.88], [4.32, 3.27, 9.9], [4.24, 5.87, 9.89], [2.8, 8.08, 9.89], [1.42, 10.4, 9.89], [-3.94, 5.36, 9.94], [-5.2, 8.12, 9.93], [-6.59, 10.35, 9.97], [-2.46, 3.25, 9.89], [-1.14, 5.54, 9.88], [-2.66, 7.74, 9.95], [-3.68, 10.28, 9.96], [0.35, 3.3, 9.87], [-0.93, 10.21, 9.48]]}, "run_times": ["search for forms and paths on the learned potential PET-MAD, 18 runs (107 to 187 atoms): 2 to 1,180 s each on 8 vCPUs (AMD EPYC, Intel Xeon).", "search for forms and paths on the learned potential PET-MAD, 2 runs (186 to 188 atoms): 4,169 to 8,243 s each on 16 vCPUs (AMD EPYC, Intel Xeon).", "r²SCAN relaxations of forms, paths and saddles in the DFT code, 29 runs (186 to 187 atoms): 325 to 3,986 s each on 16 vCPUs (AMD EPYC, Intel Xeon).", "r²SCAN single point, with a search for lower electronic states, in the DFT code, 11 runs (108 to 187 atoms): 38 to 179 s each on one H100.", "PBEsol stresses of the perfect crystal, for its lattice, in the DFT code (1 atoms): 6 s on 16 vCPUs (AMD EPYC).", "PBEsol single point, with a search for lower electronic states, in the DFT code, 10 runs (107 to 187 atoms): 23 to 74 s each on one H100.", "RPBE stresses of the perfect crystal, for its lattice, in the DFT code (1 atoms): 5 s on 16 vCPUs (AMD EPYC).", "RPBE single point, with a search for lower electronic states, in the DFT code, 10 runs (107 to 187 atoms): 22 to 70 s each on one H100.", "r²SCAN single point, with a search for lower electronic states, in the DFT code (187 atoms): 118 s on one H200.", "PBEsol single point, with a search for lower electronic states, in the DFT code, 2 runs (108 to 187 atoms): 21 to 64 s each on one H200.", "RPBE single point, with a search for lower electronic states, in the DFT code, 2 runs (108 to 187 atoms): 22 to 79 s each on one H200.", "r²SCAN relaxations of forms, paths and saddles in the DFT code, 7 runs (107 to 109 atoms): 291 to 2,468 s each on 8 vCPUs (AMD EPYC, Intel Xeon).", "r²SCAN single point, with a search for lower electronic states, in the DFT code, 6 runs (107 to 109 atoms): 354 to 1,252 s each on 16 vCPUs (AMD EPYC, Intel Xeon)."]}